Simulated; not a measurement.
{"series": "Selective deposition: Ru(EtCp)₂ [bis(ethylcyclopentadienyl)ruthenium] on a layer of CF₃COOH [trifluoroacetic acid] on each surface", "what_changes": "the surface", "about": "These values are gathered from the members' own records, and the series may have further members that aren't given here. A pair of members is compared in the methods that have both. The methods disagree on it if two put it in opposite orders, each by more than any stated margin, and it's otherwise too close to tell if one is within that margin. Signs are counted likewise. A percentage is null where the mean size is within the margin. Agreement between methods doesn't show that they're right.", "quantities": [{"quantity": "the whole precursor's adsorption energy on the full layer, in eV", "methods_and_checks": ["Plane-wave PAW DFT on slabs in the DFT code. Learned potentials proposed the structures, r²SCAN+rVV10 converged them, and any other method is a single point on those. Energies have no zero-point terms. Each member has the fastest of its searched reactions, by transition-state theory at 250 °C and 10 Pa, so the sort can change along the series. A product can fall back until its by-product leaves, or until a further step uses it up, which is assumed to take a second. An H atom that splits off an arriving molecule on a metal is assumed not to return. The layer is one packing in a small periodic cell, on an ideal slab, and a missing molecule repeats in every cell. A real layer has a range of gaps, and boundaries and dirt, and can spread aside to make room. A co-reactant can also change it, as by hydrolysing a silane's remaining ligands. So these numbers don't say whether a real film grows. No barrier in a layer has been checked against a measurement. Forty cases on layers were searched again, from another seed and with twice the effort. In r²SCAN+rVV10, 76 bound states moved by 0.06 eV on average (5% of the binding), and three were lower by 0.2 to 0.9 eV. 126 reactions' tops moved by 0.15 eV (13% of their mean distance from the gas's level): 12 were lower by 0.2 to 1.3 eV, and 14 higher by 0.2 to 1.0. So the fastest rate at 250 °C moved over a hundredfold on 17 of 75 faces. Both searches share their potentials and their rules for sites, and can miss the same path. These are calculated steps on ideal slabs, and no forecast of whether or where a film grows, even where the methods agree. A rule that we built on such steps called 22 of 50 published cases of selective deposition rightly (44%), where always saying “no selectivity” gets 25."], "members": [{"member": "amorphous SiO₂ with 4.1 OH per nm²", "r²SCAN+rVV10": -0.72, "rev-vdW-DF2": -0.62, "optB88-vdW": -0.98, "HSE06-D3(BJ)": -0.68, "ωB97M-V": -0.76}, {"member": "amorphous Si₃N₄ with 4.3 NH₂ and 4.3 NH per nm²", "r²SCAN+rVV10": -0.79, "rev-vdW-DF2": -0.57, "optB88-vdW": -0.96, "HSE06-D3(BJ)": -0.58, "ωB97M-V": -0.83}, {"member": "bare Cu(111)", "note": "It's held by a transfer of charge, with no bond, and so this depends on its coverage.", "r²SCAN+rVV10": -0.92, "rev-vdW-DF2": -0.87, "optB88-vdW": -1.23}, {"member": "bare Ru(0001)", "r²SCAN+rVV10": -0.85, "rev-vdW-DF2": -0.73, "optB88-vdW": -1.08}]}, {"quantity": "the energy of the fastest reaction's top on the full layer, from the reactants, in eV", "methods_and_checks": ["Plane-wave PAW DFT on slabs in the DFT code. Learned potentials proposed the structures, r²SCAN+rVV10 converged them, and any other method is a single point on those. Energies have no zero-point terms. Each member has the fastest of its searched reactions, by transition-state theory at 250 °C and 10 Pa, so the sort can change along the series. A product can fall back until its by-product leaves, or until a further step uses it up, which is assumed to take a second. An H atom that splits off an arriving molecule on a metal is assumed not to return. The layer is one packing in a small periodic cell, on an ideal slab, and a missing molecule repeats in every cell. A real layer has a range of gaps, and boundaries and dirt, and can spread aside to make room. A co-reactant can also change it, as by hydrolysing a silane's remaining ligands. So these numbers don't say whether a real film grows. No barrier in a layer has been checked against a measurement. Forty cases on layers were searched again, from another seed and with twice the effort. In r²SCAN+rVV10, 76 bound states moved by 0.06 eV on average (5% of the binding), and three were lower by 0.2 to 0.9 eV. 126 reactions' tops moved by 0.15 eV (13% of their mean distance from the gas's level): 12 were lower by 0.2 to 1.3 eV, and 14 higher by 0.2 to 1.0. So the fastest rate at 250 °C moved over a hundredfold on 17 of 75 faces. Both searches share their potentials and their rules for sites, and can miss the same path. These are calculated steps on ideal slabs, and no forecast of whether or where a film grows, even where the methods agree. A rule that we built on such steps called 22 of 50 published cases of selective deposition rightly (44%), where always saying “no selectivity” gets 25."], "members": [{"member": "amorphous SiO₂ with 4.1 OH per nm²", "note": "[C₂F₃O₂]* + Ru(EtCp)₂ → EtCp* + [C₂F₃O₂]Ru(EtCp), where the inhibitor's group is in square brackets. Its top is a constrained structure, and no saddle. ", "r²SCAN+rVV10": 2.56, "rev-vdW-DF2": 2.66, "optB88-vdW": 2.17, "HSE06-D3(BJ)": 3.05, "ωB97M-V": 2.76}, {"member": "amorphous Si₃N₄ with 4.3 NH₂ and 4.3 NH per nm²", "note": "N–H* + Ru(EtCp)₂ → N–Ru(EtCp)* + EtCpH.", "r²SCAN+rVV10": 3.25, "rev-vdW-DF2": 3.53, "optB88-vdW": 2.97, "HSE06-D3(BJ)": 3.86, "ωB97M-V": 3.5}, {"member": "bare Cu(111)", "note": "The products of scission of its Ru–EtCp bond didn't keep their bonds as DFT relaxed them. The products of scission of one of its C–H bonds didn't keep their bonds as DFT relaxed them. The products of an attack at the O that anchors the inhibitor, with a ligand going to the face's Cu didn't keep their bonds as DFT relaxed them."}, {"member": "bare Ru(0001)", "note": "Ru(EtCp)₂ → C₁₄H₁₇Ru* + H*, by C–H scission. Its top is a constrained structure, and no saddle. Somewhere on its path inhibitors have moved across the face, with no barrier calculated for that.", "r²SCAN+rVV10": 3.46, "rev-vdW-DF2": 4.13, "optB88-vdW": 3.81}]}, {"quantity": "the whole precursor's adsorption energy on the layer with one molecule missing, in eV", "methods_and_checks": ["Plane-wave PAW DFT on slabs in the DFT code. Learned potentials proposed the structures, r²SCAN+rVV10 converged them, and any other method is a single point on those. Energies have no zero-point terms. Each member has the fastest of its searched reactions, by transition-state theory at 250 °C and 10 Pa, so the sort can change along the series. A product can fall back until its by-product leaves, or until a further step uses it up, which is assumed to take a second. An H atom that splits off an arriving molecule on a metal is assumed not to return. The layer is one packing in a small periodic cell, on an ideal slab, and a missing molecule repeats in every cell. A real layer has a range of gaps, and boundaries and dirt, and can spread aside to make room. A co-reactant can also change it, as by hydrolysing a silane's remaining ligands. So these numbers don't say whether a real film grows. No barrier in a layer has been checked against a measurement. Forty cases on layers were searched again, from another seed and with twice the effort. In r²SCAN+rVV10, 76 bound states moved by 0.06 eV on average (5% of the binding), and three were lower by 0.2 to 0.9 eV. 126 reactions' tops moved by 0.15 eV (13% of their mean distance from the gas's level): 12 were lower by 0.2 to 1.3 eV, and 14 higher by 0.2 to 1.0. So the fastest rate at 250 °C moved over a hundredfold on 17 of 75 faces. Both searches share their potentials and their rules for sites, and can miss the same path. These are calculated steps on ideal slabs, and no forecast of whether or where a film grows, even where the methods agree. A rule that we built on such steps called 22 of 50 published cases of selective deposition rightly (44%), where always saying “no selectivity” gets 25."], "members": [{"member": "amorphous SiO₂ with 4.1 OH per nm²", "r²SCAN+rVV10": -0.85, "rev-vdW-DF2": -0.72, "optB88-vdW": -1.14, "HSE06-D3(BJ)": -0.79, "ωB97M-V": -0.94}, {"member": "amorphous Si₃N₄ with 4.3 NH₂ and 4.3 NH per nm²", "r²SCAN+rVV10": -0.91, "rev-vdW-DF2": -0.74, "optB88-vdW": -1.12, "HSE06-D3(BJ)": -0.81, "ωB97M-V": -0.98}, {"member": "bare Cu(111)", "note": "It's held by a transfer of charge, with no bond, and so this depends on its coverage.", "r²SCAN+rVV10": -1.11, "rev-vdW-DF2": -0.94, "optB88-vdW": -1.4}, {"member": "bare Ru(0001)", "r²SCAN+rVV10": -0.94, "rev-vdW-DF2": -0.84, "optB88-vdW": -1.2}]}, {"quantity": "the energy of the fastest reaction's top on the layer with one molecule missing, from the reactants, in eV", "methods_and_checks": ["Plane-wave PAW DFT on slabs in the DFT code. Learned potentials proposed the structures, r²SCAN+rVV10 converged them, and any other method is a single point on those. Energies have no zero-point terms. Each member has the fastest of its searched reactions, by transition-state theory at 250 °C and 10 Pa, so the sort can change along the series. A product can fall back until its by-product leaves, or until a further step uses it up, which is assumed to take a second. An H atom that splits off an arriving molecule on a metal is assumed not to return. The layer is one packing in a small periodic cell, on an ideal slab, and a missing molecule repeats in every cell. A real layer has a range of gaps, and boundaries and dirt, and can spread aside to make room. A co-reactant can also change it, as by hydrolysing a silane's remaining ligands. So these numbers don't say whether a real film grows. No barrier in a layer has been checked against a measurement. Forty cases on layers were searched again, from another seed and with twice the effort. In r²SCAN+rVV10, 76 bound states moved by 0.06 eV on average (5% of the binding), and three were lower by 0.2 to 0.9 eV. 126 reactions' tops moved by 0.15 eV (13% of their mean distance from the gas's level): 12 were lower by 0.2 to 1.3 eV, and 14 higher by 0.2 to 1.0. So the fastest rate at 250 °C moved over a hundredfold on 17 of 75 faces. Both searches share their potentials and their rules for sites, and can miss the same path. These are calculated steps on ideal slabs, and no forecast of whether or where a film grows, even where the methods agree. A rule that we built on such steps called 22 of 50 published cases of selective deposition rightly (44%), where always saying “no selectivity” gets 25."], "members": [{"member": "amorphous SiO₂ with 4.1 OH per nm²", "note": "O–H* + Ru(EtCp)₂ → O–Ru(EtCp)* + EtCpH.", "r²SCAN+rVV10": 1.68, "rev-vdW-DF2": 1.86, "optB88-vdW": 1.33, "HSE06-D3(BJ)": 2.11, "ωB97M-V": 1.93}, {"member": "amorphous Si₃N₄ with 4.3 NH₂ and 4.3 NH per nm²", "note": "N–H* + Ru(EtCp)₂ → N–Ru(EtCp)* + EtCpH.", "r²SCAN+rVV10": 2.1, "rev-vdW-DF2": 2.22, "optB88-vdW": 1.78, "HSE06-D3(BJ)": 2.49, "ωB97M-V": 2.41}, {"member": "bare Cu(111)", "note": "Ru(EtCp)₂ → C₁₄H₁₇Ru* + H*, by C–H scission.", "r²SCAN+rVV10": 0.48, "rev-vdW-DF2": 0.74, "optB88-vdW": 0.32}, {"member": "bare Ru(0001)", "note": "Ru(EtCp)₂ → C₁₄H₁₇Ru* + H*, by C–H scission. Somewhere on its path inhibitors have moved across the face, with no barrier calculated for that.", "r²SCAN+rVV10": 1.01, "rev-vdW-DF2": 1.47, "optB88-vdW": 1.1}]}]}